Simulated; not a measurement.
{"material": "Pna2₁ ZnSiN₂(100) on P-3m1 HfS₂(0001)", "family": "junctions of semiconductors and insulators", "design": {"substrate": "HfS2", "film": "ZnSiN2", "fit": 1}, "method": "One abrupt interface between two stoichiometric slabs in vacuum, at 0 K, with the film strained to the substrate. Indices are on the axes of each space group's standard setting. Each crystal was relaxed beforehand in r²SCAN+rVV10 in VASP. The learned potential PET-MAD ranked its faces and endings, and with D3 chose the arrangement, and but for magnetic metals and some other magnets set the film's thinning and inner displacements and each slab's far face, which DFT holds as they are. r²SCAN+rVV10 in our DFT code (PAW, 480 eV, dipole correction) relaxed up to 6 Å on each side of the interface, and the same atoms of each slab alone, for up to three pairs of endings. The values are those of the pair with the highest work of separation less the cost of its two cuts, which is the potential's less what the bare slabs gain in DFT. Band edges are those of the unstrained bulk crystals in HSE06, plus any spin–orbit shift from r²SCAN in VASP, lined up by the atoms' potentials in each slab's middle, and followed to the interface along any field there.", "check_against_measurements": {"summary": "The valence offsets were compared with published measurements on 103 pairs, whatever face was measured, and the conduction offsets on 40, many of them derived from measured gaps. They were 0.91 and 0.93 eV off (root mean square). Half of the valence offsets were within 0.38 eV, but 19 missed by over 1 eV, and the worst by 3.9 eV. Sorted afterwards, those with a face that is said to be made neutral by a partly filled plane, or with a warning of a field, did no better than predicting no change, and those with a gap of over 6 eV were about 1.2 eV off. The work and the dipole are unchecked. About a fifth of the library was added after this comparison: most of its magnets, ordered alloys and semimetals, every crystal of over 24 atoms, and those with Pr, Nd or a noble gas.", "properties": {"valence offset": {"bar": "missed, with a mean error in a change of 0.92 eV, against a bar of 0.35 and 1.76 for predicting no change", "least_change_taken_as_resolved": "0.95 eV"}, "conduction offset": {"bar": "missed, with a mean error in a change of 0.70 eV, against a bar of 0.35 and 1.42 for predicting no change", "least_change_taken_as_resolved": "0.95 eV"}}}, "warnings": ["Nothing tests how far the two crystals would react in time, or whether this interface could be grown. Other faces, endings or oxygen contents can give very different values."], "substrate": {"formula": "HfS2", "space_group": "P-3m1", "lattice_lengths_A": [3.63, 3.63, 5.885], "face": "(0001)", "cells_in_the_ending": 1, "outer_planes_before_relaxing": "S, Hf at 1.4 Å, S at 2.9 Å", "on_the_relaxed_bare_face": "each element's outermost atom lies at a depth of 0.0 Å for S and 1.4 Å for Hf", "hse06_gap_eV": 1.85, "r2scan_rvv10_gap_without_spin_orbit_coupling_eV": 1.33, "spin_orbit_coupling_included": true, "bare_ionisation_energy_eV": 6.81, "bare_electron_affinity_eV": 4.96}, "film": {"formula": "ZnSiN2", "space_group": "Pna2_1", "lattice_lengths_A": [5.229, 6.244, 5.019], "face": "(100)", "cells_in_the_ending": 1, "outer_planes_before_relaxing": "ZnSiN₂, ZnSiN₂ at 1.0 Å, ZnSiN₂ at 2.8 Å", "on_the_relaxed_bare_face": "each element's outermost atom lies at a depth of 0.0 Å for N, 0.2 Å for Zn and 0.6 Å for Si", "note": "The lattice lengths are the unstrained crystal's, and the bare levels the strained film's.", "hse06_gap_eV": 4.88, "r2scan_rvv10_gap_without_spin_orbit_coupling_eV": 3.86, "spin_orbit_coupling_included": true, "bare_ionisation_energy_eV": 7.06, "bare_electron_affinity_eV": 2.18}, "fit": "3 cells of ZnSiN₂(100) on 8 of HfS₂(0001), with [010] along [1-100], in 91.3 Å² and 264 atoms; the film is strained by +0.7% and −3.6% in the plane and +0.8% along its normal", "values": {"valence_offset_eV": -0.31, "conduction_offset_eV": 2.72, "work_of_separation_J_per_m2": 0.45, "shortest_distance_across_A": 1.84, "interface_dipole_eV": -0.06, "alignment": "straddling (type I), with the lower conduction edge in HfS₂ and the higher valence edge in HfS₂"}, "standard_errors": {}, "definitions": {"valence_offset_eV": "The film's valence edge less the substrate's.", "conduction_offset_eV": "The film's conduction edge less the substrate's.", "work_of_separation_J_per_m2": "The energy to part the interface into two relaxed slabs, with the film still strained.", "shortest_distance_across_A": "The shortest distance between an atom of the substrate and one of the film.", "interface_dipole_eV": "How far joining raises the film's levels against the substrate's, from where a common vacuum level puts them."}, "search": ["the learned potential PET-MAD, with D3's dispersion, relaxed 32 placings, and has a work of separation of 0.54 J/m² for this one", "HfS₂ ends, before relaxing and in one cell of its face, in S, Hf at 1.4 Å, S at 2.9 Å", "ZnSiN₂ ends, before relaxing and in one cell of its face, in ZnSiN₂, ZnSiN₂ at 1.0 Å, ZnSiN₂ at 2.8 Å"], "other_endings": [], "bonding": "shortest distance across 1.84 Å (N–S, the film's atom first); contacts within 1.17 times their covalent radii and 0.7 Å of both atoms' shortest: N–S 1.1 per nm² at 1.84 Å, Si–S 2.2 per nm² at 2.33–2.39 Å, Zn–S 1.1 per nm² at 2.52 Å", "structure": {"cell_A": [[0.0, 6.287, 0.0], [-14.519, 0.0, 0.0], [0.0, 0.0, 53.76]], "symbols": "S Hf S S Hf S S Hf S S Hf S S Hf S S Hf S S Hf S S Hf S S Hf S S Hf S S Hf S S Hf S S Hf S S Hf S S Hf S S Hf S S Hf S S Hf S S Hf S S Hf S S Hf S S Hf S S Hf S S Hf S S Hf S S Hf S S Hf S S Hf S S Hf S S Hf S S Hf S S Hf S N Zn Si N N Si Zn N N Zn Si N N Si Zn N N Zn Si N N Si Zn N N Zn Si N N Si Zn N N Zn Si N N Si Zn N N Zn Si N N Si Zn N N Zn Si N N Si Zn N N Zn Si N N Si Zn N N Zn Si N N Si Zn N N Zn Si N N Si Zn N N Zn Si N N Si Zn N N Zn Si N N Si Zn N N Zn Si N N Si Zn N N Zn Si N N Si Zn N N Zn Si N N Si Zn N N Zn Si N N Si Zn N N Zn Si N N Si Zn N N Zn Si N N Si Zn N N Zn Si N N Si Zn N N Zn Si N N Si Zn N N Zn Si N N Si Zn N", "substrate_atoms": 96, "positions_from_the_learned_potential_A": [[-9.08, 1.04, 7.06], [-10.89, 6.27, 8.49], [-10.89, 2.09, 9.93], [-9.07, 1.05, 12.94], [-10.89, -0.0, 14.37], [-10.89, 2.1, 15.81], [-9.07, 1.05, 18.82], [-10.89, -0.0, 20.26], [-10.89, 2.1, 21.7], [-8.91, 1.01, 24.85], [-10.94, 0.03, 26.02], [-10.92, 2.08, 27.52], [-10.89, 4.18, 7.06], [-12.71, 3.13, 8.49], [-12.71, 5.23, 9.93], [-10.89, 4.19, 12.94], [-12.7, 3.14, 14.37], [-12.7, 5.24, 15.81], [-10.89, 4.19, 18.82], [-12.7, 3.14, 20.26], [-12.7, 5.24, 21.7], [-10.72, 4.18, 24.66], [-12.67, 3.17, 25.92], [-12.76, 5.22, 27.35], [-5.45, 1.04, 7.06], [-7.27, 6.27, 8.49], [-7.26, 2.09, 9.93], [-5.44, 1.05, 12.94], [-7.26, -0.0, 14.37], [-7.26, 2.1, 15.81], [-5.44, 1.05, 18.82], [-7.26, -0.0, 20.26], [-7.26, 2.1, 21.7], [-5.57, 1.02, 24.89], [-7.25, 0.05, 26.49], [-7.26, 2.15, 27.94], [-7.26, 4.18, 7.06], [-9.08, 3.13, 8.49], [-9.08, 5.23, 9.93], [-7.26, 4.19, 12.94], [-9.07, 3.14, 14.37], [-9.07, 5.24, 15.81], [-7.26, 4.19, 18.82], [-9.07, 3.14, 20.26], [-9.07, 5.24, 21.7], [-7.21, 4.28, 25.0], [-9.05, 3.09, 26.21], [-9.32, 5.24, 27.76], [-1.82, 1.04, 7.06], [-3.64, 6.27, 8.49], [-3.63, 2.09, 9.93], [-1.81, 1.05, 12.94], [-3.63, 6.29, 14.37], [-3.63, 2.1, 15.81], [-1.81, 1.05, 18.82], [-3.63, 6.29, 20.26], [-3.63, 2.1, 21.7], [-1.87, 1.04, 24.54], [-3.56, 0.02, 26.07], [-3.51, 2.08, 27.5], [-3.63, 4.18, 7.06], [-5.45, 3.13, 8.49], [-5.45, 5.23, 9.93], [-3.63, 4.19, 12.94], [-5.44, 3.14, 14.37], [-5.44, 5.24, 15.81], [-3.63, 4.19, 18.82], [-5.44, 3.14, 20.26], [-5.44, 5.24, 21.7], [-3.78, 4.19, 24.7], [-5.41, 3.09, 26.3], [-5.24, 5.26, 27.86], [-12.71, 1.04, 7.06], [-0.01, 6.27, 8.49], [-0.0, 2.09, 9.93], [-12.7, 1.05, 12.94], [0.0, 0.0, 14.37], [-0.0, 2.1, 15.81], [-12.7, 1.05, 18.82], [0.0, 0.0, 20.26], [-0.0, 2.1, 21.7], [-12.64, 1.06, 24.52], [-14.51, 6.27, 25.88], [-14.5, 2.11, 27.38], [-0.0, 4.18, 7.06], [-1.82, 3.13, 8.49], [-1.82, 5.23, 9.93], [-0.0, 4.19, 12.94], [-1.81, 3.14, 14.37], [-1.81, 5.24, 15.81], [-0.0, 4.19, 18.82], [-1.81, 3.14, 20.26], [-1.81, 5.24, 21.7], [-14.51, 4.16, 24.49], [-1.82, 3.17, 25.93], [-1.7, 5.22, 27.41], [-0.14, 4.12, 46.7], [-2.02, 3.98, 46.49], [-1.99, 0.79, 46.12], [-0.39, 0.69, 46.41], [-2.84, 5.68, 45.87], [-4.57, 5.48, 45.83], [-14.24, 2.47, 45.84], [-2.6, 2.25, 45.54], [-0.14, 5.42, 44.07], [-2.14, 5.56, 43.86], [-2.11, 2.44, 43.84], [-0.41, 2.59, 43.79], [-2.84, 3.84, 43.2], [-4.56, 4.01, 43.13], [-14.25, 0.84, 43.08], [-2.58, 1.03, 42.93], [-0.16, 4.18, 41.44], [-2.15, 3.98, 41.3], [-2.12, 0.87, 41.25], [-0.41, 0.7, 41.16], [-2.83, 5.74, 40.57], [-4.54, 5.57, 40.48], [-14.25, 2.45, 40.44], [-2.58, 2.25, 40.29], [-0.16, 5.4, 38.81], [-2.15, 5.59, 38.66], [-2.12, 2.43, 38.62], [-0.41, 2.59, 38.53], [-2.83, 3.84, 37.93], [-4.54, 4.01, 37.85], [-14.25, 0.84, 37.8], [-2.58, 1.04, 37.66], [-0.16, 4.18, 36.17], [-2.15, 3.98, 36.03], [-2.12, 0.87, 35.98], [-0.41, 0.7, 35.89], [-2.83, 5.74, 35.3], [-4.54, 5.57, 35.22], [-14.25, 2.45, 35.17], [-2.58, 2.25, 35.02], [-0.16, 5.39, 33.54], [-2.15, 5.58, 33.4], [-2.15, 2.42, 33.35], [-0.42, 2.58, 33.28], [-2.84, 3.85, 32.7], [-4.54, 4.02, 32.59], [-14.22, 0.87, 32.61], [-2.57, 1.0, 32.46], [-0.17, 4.14, 30.93], [-2.14, 4.06, 30.7], [-2.15, 0.92, 30.74], [-0.42, 0.71, 30.65], [-2.88, 5.78, 30.13], [-4.52, 5.62, 30.07], [-14.19, 2.41, 29.83], [-2.47, 2.35, 29.95], [-4.98, 4.12, 46.7], [-6.85, 3.98, 46.49], [-6.83, 0.79, 46.12], [-5.23, 0.69, 46.41], [-7.68, 5.68, 45.87], [-9.41, 5.48, 45.83], [-4.56, 2.47, 45.84], [-7.44, 2.25, 45.54], [-4.98, 5.42, 44.07], [-6.98, 5.56, 43.86], [-6.95, 2.44, 43.84], [-5.25, 2.59, 43.79], [-7.68, 3.84, 43.2], [-9.4, 4.01, 43.13], [-4.58, 0.84, 43.08], [-7.42, 1.03, 42.93], [-4.99, 4.18, 41.44], [-6.99, 3.98, 41.3], [-6.96, 0.87, 41.25], [-5.25, 0.7, 41.16], [-7.67, 5.74, 40.57], [-9.38, 5.57, 40.48], [-4.57, 2.45, 40.44], [-7.42, 2.25, 40.29], [-5.0, 5.4, 38.81], [-6.99, 5.59, 38.66], [-6.96, 2.43, 38.62], [-5.25, 2.59, 38.53], [-7.67, 3.84, 37.93], [-9.38, 4.01, 37.85], [-4.57, 0.84, 37.8], [-7.42, 1.04, 37.66], [-4.99, 4.18, 36.17], [-6.99, 3.98, 36.03], [-6.96, 0.87, 35.98], [-5.25, 0.7, 35.89], [-7.67, 5.74, 35.3], [-9.38, 5.57, 35.22], [-4.57, 2.45, 35.17], [-7.42, 2.25, 35.02], [-5.02, 5.41, 33.53], [-7.01, 5.61, 33.37], [-6.97, 2.44, 33.34], [-5.25, 2.6, 33.26], [-7.66, 3.85, 32.64], [-9.37, 4.0, 32.57], [-4.56, 0.86, 32.55], [-7.42, 1.07, 32.36], [-5.04, 4.19, 30.89], [-7.0, 3.98, 30.68], [-7.0, 0.88, 30.68], [-5.29, 0.79, 30.54], [-7.64, 5.73, 30.1], [-9.3, 5.58, 30.05], [-4.36, 2.47, 30.03], [-7.56, 2.28, 29.69], [-9.82, 4.12, 46.7], [-11.69, 3.98, 46.49], [-11.67, 0.79, 46.12], [-10.07, 0.69, 46.41], [-12.52, 5.68, 45.87], [-14.25, 5.48, 45.83], [-9.4, 2.47, 45.84], [-12.28, 2.25, 45.54], [-9.82, 5.42, 44.07], [-11.81, 5.56, 43.86], [-11.79, 2.44, 43.84], [-10.09, 2.59, 43.79], [-12.52, 3.84, 43.2], [-14.24, 4.01, 43.13], [-9.41, 0.84, 43.08], [-12.26, 1.03, 42.93], [-9.83, 4.18, 41.44], [-11.83, 3.98, 41.3], [-11.8, 0.87, 41.25], [-10.09, 0.7, 41.16], [-12.5, 5.74, 40.57], [-14.22, 5.57, 40.48], [-9.41, 2.45, 40.44], [-12.26, 2.25, 40.29], [-9.84, 5.4, 38.81], [-11.83, 5.59, 38.66], [-11.8, 2.43, 38.62], [-10.09, 2.59, 38.53], [-12.51, 3.84, 37.93], [-14.22, 4.01, 37.85], [-9.41, 0.84, 37.8], [-12.26, 1.04, 37.66], [-9.83, 4.18, 36.17], [-11.83, 3.98, 36.03], [-11.8, 0.87, 35.98], [-10.09, 0.7, 35.89], [-12.5, 5.74, 35.3], [-14.22, 5.57, 35.22], [-9.41, 2.45, 35.17], [-12.26, 2.25, 35.02], [-9.81, 5.39, 33.52], [-11.82, 5.56, 33.42], [-11.79, 2.41, 33.36], [-10.08, 2.59, 33.25], [-12.51, 3.83, 32.72], [-14.21, 3.97, 32.63], [-9.41, 0.84, 32.53], [-12.22, 0.98, 32.47], [-9.83, 4.16, 30.87], [-11.84, 3.97, 30.73], [-11.83, 0.9, 30.74], [-10.1, 0.68, 30.58], [-12.5, 5.72, 30.16], [-14.1, 5.61, 30.39], [-9.65, 2.44, 29.83], [-12.27, 2.3, 29.95]], "relaxed_positions_A": [[-9.08, 1.04, 7.06], [-10.89, 6.27, 8.49], [-10.89, 2.09, 9.93], [-9.07, 1.05, 12.94], [-10.89, 0.0, 14.37], [-10.89, 2.1, 15.81], [-9.07, 1.05, 18.82], [-10.89, 0.0, 20.26], [-10.89, 2.1, 21.7], [-8.98, 0.97, 24.91], [-10.97, 0.01, 26.07], [-11.02, 2.07, 27.54], [-10.89, 4.18, 7.06], [-12.71, 3.13, 8.49], [-12.71, 5.23, 9.93], [-10.89, 4.19, 12.94], [-12.7, 3.14, 14.37], [-12.7, 5.24, 15.81], [-10.89, 4.19, 18.82], [-12.7, 3.14, 20.26], [-12.7, 5.24, 21.7], [-10.73, 4.17, 24.72], [-12.67, 3.15, 25.95], [-12.81, 5.18, 27.39], [-5.45, 1.04, 7.06], [-7.27, 6.27, 8.49], [-7.26, 2.09, 9.93], [-5.44, 1.05, 12.94], [-7.26, 0.0, 14.37], [-7.26, 2.1, 15.81], [-5.44, 1.05, 18.82], [-7.26, 0.0, 20.26], [-7.26, 2.1, 21.7], [-5.58, 0.98, 24.93], [-7.28, 0.11, 26.56], [-7.31, 2.15, 28.0], [-7.26, 4.18, 7.06], [-9.08, 3.13, 8.49], [-9.08, 5.23, 9.93], [-7.26, 4.19, 12.94], [-9.07, 3.14, 14.37], [-9.07, 5.24, 15.81], [-7.26, 4.19, 18.82], [-9.07, 3.14, 20.26], [-9.07, 5.24, 21.7], [-7.27, 4.31, 25.05], [-9.01, 3.02, 26.32], [-9.36, 5.22, 27.82], [-1.82, 1.04, 7.06], [-3.64, 6.27, 8.49], [-3.63, 2.09, 9.93], [-1.81, 1.05, 12.94], [-3.63, 6.29, 14.37], [-3.63, 2.1, 15.81], [-1.81, 1.05, 18.82], [-3.63, 6.29, 20.26], [-3.63, 2.1, 21.7], [-1.9, 1.02, 24.59], [-3.62, -0.0, 26.12], [-3.55, 2.07, 27.53], [-3.63, 4.18, 7.06], [-5.45, 3.13, 8.49], [-5.45, 5.23, 9.93], [-3.63, 4.19, 12.94], [-5.44, 3.14, 14.37], [-5.44, 5.24, 15.81], [-3.63, 4.19, 18.82], [-5.44, 3.14, 20.26], [-5.44, 5.24, 21.7], [-3.84, 4.17, 24.76], [-5.56, 3.03, 26.37], [-5.28, 5.25, 27.9], [-12.71, 1.04, 7.06], [-0.01, 6.27, 8.49], [-0.0, 2.09, 9.93], [-12.7, 1.05, 12.94], [0.0, 0.0, 14.37], [0.0, 2.1, 15.81], [-12.7, 1.05, 18.82], [0.0, 0.0, 20.26], [0.0, 2.1, 21.7], [-12.7, 1.03, 24.57], [-14.55, 6.25, 25.94], [-14.54, 2.09, 27.41], [-0.0, 4.18, 7.06], [-1.82, 3.13, 8.49], [-1.82, 5.23, 9.93], [0.0, 4.19, 12.94], [-1.81, 3.14, 14.37], [-1.81, 5.24, 15.81], [0.0, 4.19, 18.82], [-1.81, 3.14, 20.26], [-1.81, 5.24, 21.7], [-14.56, 4.14, 24.53], [-1.89, 3.16, 25.98], [-1.74, 5.19, 27.46], [-0.13, 4.13, 46.78], [-2.0, 3.99, 46.57], [-1.98, 0.81, 46.2], [-0.38, 0.7, 46.49], [-2.83, 5.69, 45.95], [-4.56, 5.5, 45.9], [-14.23, 2.48, 45.92], [-2.59, 2.26, 45.62], [-0.13, 5.43, 44.15], [-2.12, 5.58, 43.94], [-2.1, 2.45, 43.92], [-0.4, 2.6, 43.87], [-2.83, 3.86, 43.27], [-4.55, 4.03, 43.21], [-14.24, 0.86, 43.16], [-2.57, 1.05, 43.01], [-0.14, 4.19, 41.52], [-2.14, 4.0, 41.38], [-2.11, 0.88, 41.33], [-0.39, 0.71, 41.24], [-2.81, 5.75, 40.65], [-4.53, 5.58, 40.56], [-14.24, 2.46, 40.51], [-2.57, 2.27, 40.37], [-0.15, 5.41, 38.89], [-2.14, 5.61, 38.74], [-2.11, 2.44, 38.69], [-0.4, 2.6, 38.61], [-2.82, 3.86, 38.01], [-4.53, 4.02, 37.93], [-14.24, 0.85, 37.88], [-2.57, 1.05, 37.73], [-0.14, 4.19, 36.25], [-2.14, 4.0, 36.11], [-2.11, 0.88, 36.06], [-0.39, 0.71, 35.97], [-2.81, 5.75, 35.38], [-4.53, 5.58, 35.29], [-14.24, 2.46, 35.24], [-2.57, 2.27, 35.1], [-0.14, 5.4, 33.61], [-2.14, 5.59, 33.47], [-2.13, 2.43, 33.42], [-0.41, 2.59, 33.35], [-2.83, 3.86, 32.76], [-4.53, 4.03, 32.67], [-14.21, 0.88, 32.68], [-2.56, 1.02, 32.51], [-0.16, 4.15, 30.99], [-2.14, 4.06, 30.76], [-2.15, 0.92, 30.78], [-0.42, 0.72, 30.71], [-2.87, 5.78, 30.18], [-4.51, 5.62, 30.13], [-14.2, 2.42, 29.88], [-2.48, 2.35, 29.98], [-4.97, 4.13, 46.78], [-6.84, 3.99, 46.57], [-6.82, 0.81, 46.2], [-5.22, 0.7, 46.49], [-7.67, 5.69, 45.95], [-9.4, 5.5, 45.9], [-4.55, 2.48, 45.92], [-7.43, 2.26, 45.62], [-4.97, 5.43, 44.15], [-6.96, 5.58, 43.94], [-6.94, 2.45, 43.92], [-5.24, 2.6, 43.87], [-7.67, 3.86, 43.27], [-9.39, 4.03, 43.21], [-4.56, 0.86, 43.16], [-7.41, 1.05, 43.01], [-4.98, 4.19, 41.52], [-6.98, 4.0, 41.38], [-6.95, 0.88, 41.33], [-5.23, 0.71, 41.24], [-7.65, 5.75, 40.65], [-9.37, 5.58, 40.56], [-4.56, 2.46, 40.51], [-7.41, 2.27, 40.37], [-4.99, 5.41, 38.89], [-6.98, 5.61, 38.74], [-6.95, 2.44, 38.69], [-5.24, 2.6, 38.61], [-7.66, 3.86, 38.01], [-9.37, 4.02, 37.93], [-4.56, 0.85, 37.88], [-7.41, 1.05, 37.73], [-4.98, 4.19, 36.25], [-6.98, 4.0, 36.11], [-6.95, 0.88, 36.06], [-5.23, 0.71, 35.97], [-7.65, 5.75, 35.38], [-9.37, 5.58, 35.29], [-4.56, 2.46, 35.24], [-7.41, 2.27, 35.1], [-5.0, 5.42, 33.61], [-6.99, 5.61, 33.46], [-6.96, 2.45, 33.42], [-5.24, 2.61, 33.33], [-7.66, 3.86, 32.72], [-9.36, 4.02, 32.66], [-4.55, 0.87, 32.62], [-7.41, 1.07, 32.45], [-5.03, 4.2, 30.96], [-6.99, 4.0, 30.76], [-6.99, 0.89, 30.76], [-5.28, 0.78, 30.63], [-7.64, 5.75, 30.16], [-9.29, 5.59, 30.12], [-4.37, 2.48, 30.12], [-7.53, 2.3, 29.82], [-9.81, 4.13, 46.78], [-11.68, 3.99, 46.57], [-11.66, 0.81, 46.2], [-10.06, 0.7, 46.49], [-12.51, 5.69, 45.95], [-14.24, 5.5, 45.9], [-9.39, 2.48, 45.92], [-12.27, 2.26, 45.62], [-9.81, 5.43, 44.15], [-11.8, 5.58, 43.94], [-11.78, 2.45, 43.92], [-10.07, 2.6, 43.87], [-12.51, 3.86, 43.27], [-14.23, 4.03, 43.21], [-9.4, 0.86, 43.16], [-12.25, 1.05, 43.01], [-9.82, 4.19, 41.52], [-11.82, 4.0, 41.38], [-11.79, 0.88, 41.33], [-10.07, 0.71, 41.24], [-12.49, 5.75, 40.65], [-14.21, 5.58, 40.56], [-9.4, 2.46, 40.51], [-12.25, 2.27, 40.37], [-9.83, 5.41, 38.89], [-11.82, 5.61, 38.74], [-11.79, 2.44, 38.69], [-10.08, 2.6, 38.61], [-12.5, 3.86, 38.01], [-14.21, 4.02, 37.93], [-9.4, 0.85, 37.88], [-12.25, 1.05, 37.73], [-9.82, 4.19, 36.25], [-11.82, 4.0, 36.11], [-11.79, 0.88, 36.06], [-10.07, 0.71, 35.97], [-12.49, 5.75, 35.38], [-14.21, 5.58, 35.29], [-9.4, 2.46, 35.24], [-12.25, 2.27, 35.1], [-9.81, 5.41, 33.61], [-11.81, 5.58, 33.48], [-11.79, 2.43, 33.43], [-10.07, 2.6, 33.32], [-12.5, 3.85, 32.77], [-14.2, 3.99, 32.69], [-9.4, 0.85, 32.61], [-12.21, 1.01, 32.52], [-9.83, 4.19, 30.96], [-11.83, 3.98, 30.78], [-11.83, 0.92, 30.78], [-10.1, 0.7, 30.66], [-12.5, 5.73, 30.22], [-14.11, 5.61, 30.42], [-9.54, 2.46, 30.02], [-12.27, 2.31, 29.97]], "largest_force_eV_per_A": 0.092}, "run_times": ["structure search with the learned potential PET-MAD and D3 (264 atoms): 455 s on 16 vCPUs (Intel Xeon).", "r²SCAN+rVV10 potentials and edges of a bulk crystal in our DFT code, 2 runs (3 to 16 atoms): 5 s each on 16 vCPUs (AMD EPYC).", "HSE06 band edges of a bulk crystal in our DFT code, 2 runs (3 to 16 atoms): 8 to 12 s each on 16 vCPUs (AMD EPYC, Intel Xeon).", "r²SCAN+rVV10 relaxation of a slab in our DFT code, 4 runs (96 to 264 atoms): 46 to 3,882 s each on 16 vCPUs (Intel Xeon).", "r²SCAN+rVV10 single point of a slab in our DFT code, 3 runs (96 to 264 atoms): 38 to 359 s each on 16 vCPUs (AMD EPYC, Intel Xeon)."]}